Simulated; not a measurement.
{"property": "binding of a point defect to a dislocation", "host": "Nb", "host_structure": "bcc", "dislocation": "1/2⟨111⟩ 71° mixed dislocation", "burgers_vector": "1/2⟨111⟩, 2.83 Å long", "line": "⟨111⟩", "glide_plane": "{110}", "defect": "Cu in place of Nb", "series": ["Substitutes for Nb, and its vacancy, at the 1/2⟨111⟩ 71° mixed dislocation in Nb, by defect", "Cu in place of Nb at the dislocations of Nb, by dislocation", "Substitutional Cu at the 1/2⟨111⟩ 71° mixed dislocation in bcc elements, by host"], "definition": "The defect's energy in the perfect crystal less that at its best place found at the core, each over the same cell without it, so that a positive value means attraction. The defect is defined by the atoms added and removed, and may take any shape.", "cell": "A periodic cell of 414 atoms, 8.5 Å long along the line, has two straight dislocations of opposite sign. Each lies 19 Å from the nearest other, and the cell was strained to cancel its mean normal stresses across the line, which leaves shear stresses of up to 0.2 GPa. One dislocation takes the defect.", "method": "Plane-wave PAW DFT in our DFT code, at 0 K, with no vibrations or spin–orbit coupling. Every run has a cutoff of 330 eV (the middle of its fade, and below the program's default for many elements) and Gaussian smearing of 0.25 eV. PBEsol relaxed the structures, at its own lattice. The values in r²SCAN and RPBE are single points on those, scaled to each one's own volume. Each supercell's energy follows our DFT code's search for lower electronic states, magnetic ones included. The reference is a perfect supercell of 216 atoms with the same length along the line. Forces are under 0.02 eV/Å, with the atoms over 11 Å across the line from the defect held, on a 1×1×2 k-mesh that is shifted by a quarter step. Half-shifted meshes of 2×2×7 and 3×3×7 in the two cells, run from the same moments with no new search, change PBEsol's binding by +0.08 eV, which is added to each method's value. They also decide between places within 0.08 eV.", "search": "At the core the learned potential PET-MAD made 32 relaxations, from unlike sites and from random leaps. DFT relaxed 3 structures: the lowest of those and some sites picked for their strain or bonding. The perfect crystal was searched likewise, with 1 in DFT.", "known_errors": "This kind of calculation narrowly missed its check against measurements. r²SCAN gave 9 of 13 bindings within a factor of 1.5 (median error 18%), while H in Al, N in Fe, O in Ta and Ag in Al were 36 to 70% too weak. Differences between like cases had 13 of 16 signs right, but a median error of 53%, where 50% was allowed. That covers only the hosts Al, Fe, Ni, Cu, Ag, Ta and W. In a test with embedded-atom potentials, this cell bound a vacancy 14% more strongly in W and 15% more strongly in Fe than a cell over twice as wide. In 5 DFT repeats, a line at least half as long again changed the binding by 0.015 eV (3%) on average. In 11 random cases, a search twice as wide and from another seed changed none by over 0.03 eV (3%). On nine bindings in Al, Cu, Mo and W, eight of them in smaller cells, r²SCAN in VASP differed by 0.012 eV (2%) on average, and by at most 0.035 eV (9%). On 27 in Al, Nb and Ta it differed by 0.029 eV (4%) on average, and most for Fe, whose moments differed too: by 0.12 eV (14%) in Ta, and by 0.23 eV in Nb, where our DFT code found no binding. In 58 tests of r²SCAN, PBEsol and RPBE on small cells, these settings gave forces within 0.5% of those at 600 eV with the default cores.", "binding_energy_eV": {"PBEsol": 0.55, "r²SCAN": 0.58, "RPBE": 0.52}, "agreement": "All find attraction. They span 0.06 eV, or 11% of their mean size.", "by_place": {"about": "PBEsol's binding at each unlike place that it relaxed, on the relaxations' mesh, plus the finer meshes' change of the best place's binding. So the other rows can be 0.1 eV off.", "columns": ["x from the core's middle (Å)", "y", "the clean site's volume (% over the crystal's)", "nearest atoms", "binding (eV)"], "rows": [[1.3, -0.8, -4.1, "11 Nb at 2.53–3.10 Å", 0.55], [14.1, 0.1, -0.1, "14 Nb at 2.80–3.26 Å", -0.01, "between the dislocations"], [1.6, 1.9, 10.0, "12 Nb at 2.71–3.34 Å", -0.25]]}, "structures_in_PBEsol": {"about": "Of the main states. Atoms are given in Å from the guest, with z along the line, and at the core y normal to {110}. The crystal's nearest neighbours are 2.83 Å apart. A Löwdin charge depends on its basis, and suits only a comparison of the two places.", "clean_core": {"atoms_unlike_the_crystal's_by_common_neighbour_analysis_in_2.83_ang_of_line": {"other": 4}}, "at_the_core": {"ang_from_the_core's_middle": 1.5, "side": "the extra half-plane's (compressed)", "clean_site's_Voronoi_volume_percent_over_the_crystal's": -4.1, "nearest_atoms": "11 Nb at 2.53–3.10 Å", "ang_off_its_site": 0.14, "host_atoms_that_moved_over_0.3_bonds": 0, "Lowdin_charge_e": 0.65, "moment_added_to_the_cell_muB": 0.0, "atoms": ["Cu 0.00 0.00 0.00", "Nb 2.36 0.40 0.83", "Nb -2.35 0.21 -0.96", "Nb 1.31 -2.13 -1.03", "Nb -1.23 -2.24 0.93", "Nb -0.08 0.12 -2.77", "Nb -0.01 0.10 2.79", "Nb 0.19 2.55 -1.29", "Nb 0.18 2.54 1.47", "Nb -2.33 0.17 1.78", "Nb 2.33 0.38 -1.96", "Nb 1.33 -2.15 1.80", "Nb -1.26 -2.26 -1.90", "Nb -2.88 2.67 0.25", "Nb 3.15 2.80 -0.26"]}, "in_the_perfect_crystal": {"nearest_atoms": "14 Nb at 2.80–3.25 Å", "ang_off_its_site": 0.0, "host_atoms_that_moved_over_0.3_bonds": 0, "Lowdin_charge_e": 0.63, "moment_added_to_the_cell_muB": 0.0, "atoms": ["Cu 0.00 0.00 0.00", "Nb 0.00 0.00 -2.80", "Nb 0.00 0.00 2.80", "Nb -1.33 -2.29 0.94", "Nb -2.65 0.00 -0.94", "Nb 2.65 0.00 0.94", "Nb 1.32 -2.30 -0.94", "Nb 1.33 2.29 -0.94", "Nb -1.32 2.30 0.94", "Nb -1.32 -2.29 -1.87", "Nb 1.32 2.29 1.87", "Nb -2.64 0.00 1.88", "Nb 2.64 0.00 -1.88", "Nb 1.32 -2.29 1.88", "Nb -1.32 2.29 -1.88"]}}, "run_times": ["PBEsol relaxation of the host alone in the dipole's cell, with a search for lower electronic states, in our DFT code (414 atoms): 89 s on one H100.", "a search of a defect's sites and shapes, with the learned potential PET-MAD, 2 runs (216 to 414 atoms): 62 to 114 s each on 16 vCPUs (AMD EPYC).", "PBEsol relaxation of the defect in the dipole's cell, with a search for lower electronic states, in our DFT code, 3 runs (414 atoms): 85 to 87 s each on one H100.", "PBEsol single point of the host alone in the dipole's cell, on a finer mesh, in our DFT code (414 atoms): 35 s on one H100.", "PBEsol single point of the defect in the dipole's cell, on a finer mesh, in our DFT code (414 atoms): 32 s on one H100.", "r²SCAN single point of the defect in the dipole's cell, with a search for lower electronic states, in our DFT code (414 atoms): 130 s on one H100.", "r²SCAN single point of the host alone in the dipole's cell, with a search for lower electronic states, in our DFT code (414 atoms): 125 s on one H100.", "RPBE single point of the defect in the dipole's cell, with a search for lower electronic states, in our DFT code (414 atoms): 76 s on one H100.", "RPBE single point of the host alone in the dipole's cell, with a search for lower electronic states, in our DFT code (414 atoms): 71 s on one H100.", "PBEsol relaxation of the host alone in the perfect supercell, with a search for lower electronic states, in our DFT code (216 atoms): 707 s on 16 vCPUs (AMD EPYC).", "PBEsol relaxation of the defect in the perfect supercell, with a search for lower electronic states, in our DFT code (216 atoms): 31 s on one H100.", "PBEsol single point of the host alone in the perfect supercell, on a finer mesh, in our DFT code (216 atoms): 22 s on one H200.", "PBEsol single point of the defect in the perfect supercell, on a finer mesh, in our DFT code (216 atoms): 22 s on one H100.", "r²SCAN single point of the defect in the perfect supercell, with a search for lower electronic states, in our DFT code (216 atoms): 43 s on one H100.", "r²SCAN single point of the host alone in the perfect supercell, with a search for lower electronic states, in our DFT code (216 atoms): 1,597 s on 16 vCPUs (AMD EPYC).", "RPBE single point of the defect in the perfect supercell, with a search for lower electronic states, in our DFT code (216 atoms): 26 s on one H100.", "RPBE single point of the host alone in the perfect supercell, with a search for lower electronic states, in our DFT code (216 atoms): 891 s on 16 vCPUs (AMD EPYC)."]}